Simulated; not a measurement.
{"material": "I-4 Ni₃P(110) on Pbca PdSe₂(001)", "family": "metals on semiconductors and insulators", "design": {"substrate": "PdSe2", "film": "Ni3P", "fit": 1}, "method": "One abrupt interface between two stoichiometric slabs in vacuum, at 0 K, with the film strained to the substrate. Indices are on the axes of each space group's standard setting. Each crystal was relaxed beforehand in r²SCAN+rVV10 in VASP. The learned potential PET-MAD ranked its faces and endings, and with D3 chose the arrangement, and but for magnetic metals and some other magnets set the film's thinning and inner displacements and each slab's far face, which DFT holds as they are. r²SCAN+rVV10 in our DFT code (PAW, 480 eV, dipole correction) relaxed up to 6 Å on each side of the interface, and the same atoms of each slab alone, for up to three pairs of endings. The values are those of the pair with the highest work of separation less the cost of its two cuts, which is the potential's less what the bare slabs gain in DFT. Band edges are those of the unstrained bulk crystals in HSE06, plus any spin–orbit shift, lined up by the atoms' potentials in each slab's middle, and followed to the interface along any field there. The spin–orbit shifts of PdSe₂ are HSE06's own, on that build. They're how far the whole zone's edges move, against the mean potential, when the coupling is turned on.", "check_against_measurements": {"summary": "The barriers were compared with published measurements on 249 pairs, whatever face was measured and with a pair's two barriers related by its measured gap, and were 0.45 eV off for electrons and 0.53 for holes (root mean square), with the largest misses on wide gaps. Their differences between two substrates under one metal beat predicting none, though for electrons only narrowly without the gaps of over 5 eV, but those between two metals on one substrate didn't: they were 0.44 eV off against 0.38, though 70% of those measured at 0.2 eV or more had the right sign. The works were compared with those of 62 pairs, mostly from liquid drops on ceramics or glass and then raised by 28% (the median by which the solid metals' calculated surface energies exceed their liquids' measured surface tensions), and were 0.76 J/m² too high on average, most of all on nitrides, SiC and diamond, and their differences were worse than predicting none (1.04 against 0.54 J/m²). The dipole is unchecked. Where two metals' barriers were calculated to differ by 0.65 eV or more, the measured difference was typically a third of that, so a ranking of metals is the calculation's, and may not hold in real contacts. The 25 electron barriers that were calculated at 0.6 eV or less, with 1.5 eV or more for holes, were 0.5 eV too low on average. About a fifth of the library was added after this comparison: most of its magnets, ordered alloys and semimetals, every crystal of over 24 atoms, and those with Pr, Nd or a noble gas. Eleven electron barriers with those metals, seven of them Cr's, were then 0.77 eV off, or 0.43 without Cr on BN, which was 2.2 eV too low. Three more were stopped unfinished.", "properties": {"electron barrier": {"bar": "missed, with an error in a change of substrate of 0.63 eV, against a bar of 0.40 and 1.31 for predicting no change", "least_change_taken_as_resolved": "0.65 eV"}, "hole barrier": {"bar": "missed, with an error in a change of substrate of 0.80 eV, against a bar of 0.40 and 1.71 for predicting no change", "least_change_taken_as_resolved": "0.8 eV"}}, "failed": {"a barrier's change between two metals on one substrate": "an error of 0.44 eV, against a bar of 0.40 and 0.38 for predicting no change", "work of separation": "an error in a change of 1.04 J/m², against a bar of 0.45 and 0.54 for predicting no change"}}, "known_limit": "Against measurements of liquid metals on crystals with a gap, this method's works of separation did worse than predicting no change. They are those of ideal, clean faces, and can be many times the measured ones, above all on diamond, SiC and nitrides.", "warnings": ["Nothing tests how far the two crystals would react in time, or whether this interface could be grown. Other faces, endings or oxygen contents can give very different values."], "caution": "Some of these results are doubtful; see the notes after them.", "substrate": {"formula": "PdSe2", "space_group": "Pbca", "lattice_lengths_A": [5.777, 5.901, 7.745], "face": "(001)", "cells_in_the_ending": 1, "outer_planes_before_relaxing": "Se₂, Pd₂ at 0.7 Å, Se₂ at 1.4 Å", "on_the_relaxed_bare_face": "each element's outermost atom lies at a depth of 0.0 Å for Se and 0.8 Å for Pd", "hse06_gap_eV": 0.6, "r2scan_rvv10_gap_without_spin_orbit_coupling_eV": 0.07, "spin_orbit_coupling_included": true, "bare_ionisation_energy_eV": 5.09, "bare_electron_affinity_eV": 4.49}, "film": {"formula": "Ni3P", "space_group": "I-4", "lattice_lengths_A": [8.844, 8.844, 4.317], "face": "(110)", "cells_in_the_ending": 1, "outer_planes_before_relaxing": "Ni₂, NiP at 0.4 Å, P at 1.0 Å, Ni at 1.3 Å", "on_the_relaxed_bare_face": "each element's outermost atom lies at a depth of 0.0 Å for Ni and 0.1 Å for P", "note": "The lattice lengths are the unstrained crystal's, and the bare levels the strained film's.", "bare_work_function_eV": 4.87}, "fit": "4 cells of Ni₃P(110) on 3 of PdSe₂(001), with [001] along [110], in 102.3 Å² and 236 atoms; the film is strained by −0.7% and −4.7% in the plane and +3.4% along its normal", "values": {"electron_barrier_eV": 0.25, "hole_barrier_eV": 0.35, "work_of_separation_J_per_m2": 1.19, "shortest_distance_across_A": 2.24, "interface_dipole_eV": 0.13}, "standard_errors": {"electron_barrier_eV": 0.2, "hole_barrier_eV": 0.2, "interface_dipole_eV": 0.2}, "definitions": {"electron_barrier_eV": "The substrate's conduction edge less the Fermi level.", "hole_barrier_eV": "The Fermi level less the substrate's valence edge.", "work_of_separation_J_per_m2": "The energy to part the interface into two relaxed slabs, with the film still strained.", "shortest_distance_across_A": "The shortest distance between an atom of the substrate and one of the film.", "interface_dipole_eV": "How far joining raises the film's levels against the substrate's, from where a common vacuum level puts them.", "standard_errors": "Rough allowances for tied endings, a field in a slab, charge in r²SCAN's bands or a semimetal's gap on the k-mesh. They aren't statistical, and leave out the method's own error."}, "search": ["the learned potential PET-MAD, with D3's dispersion, relaxed 32 placings, and has a work of separation of 1.39 J/m² for this one", "PdSe₂ ends, before relaxing and in one cell of its face, in Se₂, Pd₂ at 0.7 Å, Se₂ at 1.4 Å", "Ni₃P ends, before relaxing and in one cell of its face, in Ni₂, NiP at 0.4 Å, P at 1.0 Å, Ni at 1.3 Å"], "other_endings": [], "bonding": "shortest distance across 2.24 Å (Ni–Se, the film's atom first); contacts within 1.17 times their covalent radii and 0.7 Å of both atoms' shortest: Ni–Se 7.8 per nm² at 2.24–2.60 Å, Ni–Pd 3.9 per nm² at 2.78–2.87 Å", "structure": {"cell_A": [[5.777, 5.901, 0.0], [-11.554, 5.901, 0.0], [0.0, 0.0, 48.0]], "symbols": "Se Se Pd Pd Se Se Se Se Pd Pd Se Se Se Se Pd Pd Se Se Se Se Pd Pd Se Se Se Se Pd Pd Se Se Se Se Pd Pd Se Se Se Se Pd Pd Se Se Se Se Pd Pd Se Se Se Se Pd Pd Se Se Se Se Pd Pd Se Se Se Se Pd Pd Se Se Se Se Pd Pd Se Se Se Se Pd Pd Se Se Se Se Pd Pd Se Se Se Se Pd Pd Se Se Se Se Pd Pd Se Se Se Se Pd Pd Se Se Se Se Pd Pd Se Se Ni Ni P Ni P Ni Ni Ni Ni Ni Ni P Ni P Ni Ni Ni Ni P Ni P Ni Ni Ni Ni Ni Ni P Ni P Ni Ni Ni Ni P Ni P Ni Ni Ni Ni Ni Ni P Ni P Ni Ni Ni Ni P Ni P Ni Ni Ni Ni Ni Ni P Ni P Ni Ni Ni Ni P Ni P Ni Ni Ni Ni Ni Ni P Ni P Ni Ni Ni Ni P Ni P Ni Ni Ni Ni Ni Ni P Ni P Ni Ni Ni Ni P Ni P Ni Ni Ni Ni Ni Ni P Ni P Ni Ni Ni Ni P Ni P Ni Ni Ni Ni Ni Ni P Ni P Ni Ni", "substrate_atoms": 108, "positions_from_the_learned_potential_A": [[-6.41, 5.23, 6.98], [-2.25, 8.18, 6.98], [-2.86, 5.94, 7.77], [-5.8, 8.89, 7.77], [-5.13, 6.62, 8.43], [-3.52, 9.57, 8.43], [-2.25, 6.59, 10.79], [-6.42, 3.64, 10.8], [-5.78, 5.9, 11.5], [-2.89, 8.85, 11.5], [-9.31, 5.2, 12.22], [-5.13, 8.15, 12.22], [-6.42, 5.2, 14.65], [-2.24, 8.15, 14.65], [-2.89, 5.9, 15.37], [-5.78, 8.85, 15.37], [-5.13, 6.6, 16.09], [-3.53, 9.55, 16.09], [-2.24, 6.6, 18.52], [-6.42, 3.65, 18.52], [-5.78, 5.9, 19.24], [-2.89, 8.85, 19.24], [-9.31, 5.2, 19.97], [-5.13, 8.15, 19.97], [-6.42, 5.2, 22.4], [-2.24, 8.15, 22.4], [-2.89, 5.9, 23.12], [-5.78, 8.85, 23.12], [-5.13, 6.59, 23.83], [-3.53, 9.54, 23.83], [-2.17, 6.59, 26.32], [-6.39, 3.6, 26.34], [-5.78, 5.86, 27.04], [-2.87, 8.81, 27.02], [-9.43, 5.14, 27.58], [-5.22, 8.17, 27.52], [-6.41, 11.13, 6.98], [-8.03, 8.18, 6.98], [-8.64, 5.94, 7.77], [-0.02, 2.99, 7.77], [0.64, 0.72, 8.43], [2.25, 3.67, 8.43], [-8.02, 6.59, 10.79], [-6.42, 9.54, 10.8], [0.0, 0.0, 11.5], [2.89, 2.95, 11.5], [2.24, 5.2, 12.22], [0.65, 2.25, 12.22], [-6.42, 11.1, 14.65], [-8.02, 8.15, 14.65], [-8.67, 5.9, 15.37], [-0.0, 2.95, 15.37], [0.65, 0.7, 16.09], [2.24, 3.65, 16.09], [-8.02, 6.6, 18.52], [-6.42, 9.55, 18.52], [0.0, 0.0, 19.24], [2.89, 2.95, 19.24], [2.24, 5.2, 19.97], [0.65, 2.25, 19.97], [-6.42, 11.1, 22.4], [-8.02, 8.15, 22.4], [-8.67, 5.9, 23.12], [-0.0, 2.95, 23.12], [0.65, 0.7, 23.81], [2.24, 3.65, 23.82], [-7.98, 6.55, 26.23], [-6.46, 9.57, 26.01], [5.73, 5.9, 26.83], [-8.62, 8.82, 26.87], [2.38, 5.2, 27.53], [0.69, 2.23, 27.49], [-0.63, 5.23, 6.98], [-2.25, 2.28, 6.98], [2.92, 5.94, 7.77], [-5.8, 2.99, 7.77], [0.64, 6.62, 8.43], [-3.52, 3.67, 8.43], [3.53, 6.59, 10.79], [-0.64, 3.64, 10.8], [-0.0, 5.9, 11.5], [-2.89, 2.95, 11.5], [-3.53, 5.2, 12.22], [0.65, 8.15, 12.22], [-0.65, 5.2, 14.65], [-2.24, 2.25, 14.65], [2.89, 5.9, 15.37], [-5.78, 2.95, 15.37], [0.65, 6.6, 16.09], [-3.53, 3.65, 16.09], [3.53, 6.6, 18.52], [-0.65, 3.65, 18.52], [-0.0, 5.9, 19.24], [-2.89, 2.95, 19.24], [-3.53, 5.2, 19.97], [0.65, 8.15, 19.97], [-0.65, 5.2, 22.4], [-2.24, 2.25, 22.4], [2.89, 5.9, 23.12], [-5.78, 2.95, 23.12], [0.64, 6.6, 23.83], [-3.54, 3.65, 23.83], [3.53, 6.71, 26.06], [-0.7, 3.73, 26.22], [0.04, 5.86, 27.13], [-2.86, 2.95, 27.11], [-3.51, 5.2, 27.82], [0.74, 8.06, 27.92], [-1.01, 7.15, 41.02], [1.31, 6.09, 40.99], [0.92, 8.16, 40.84], [2.21, 3.74, 40.69], [0.38, 2.65, 40.3], [-0.11, 4.72, 39.81], [-1.92, 6.54, 38.85], [0.4, 7.1, 38.84], [2.0, 5.4, 38.46], [1.45, 3.05, 38.33], [-0.35, 4.94, 37.44], [0.42, 8.39, 37.11], [-1.34, 7.23, 36.47], [0.09, 3.03, 36.55], [0.93, 6.47, 36.12], [1.97, 4.08, 36.1], [0.46, 8.53, 34.76], [-0.07, 4.54, 34.76], [-0.52, 6.62, 34.3], [0.67, 2.22, 34.39], [1.84, 3.99, 33.77], [1.37, 6.11, 33.41], [-0.52, 8.01, 32.5], [-1.08, 5.61, 32.4], [0.49, 3.9, 32.09], [2.89, 4.53, 31.95], [1.06, 6.46, 31.06], [-1.04, 6.93, 30.6], [0.06, 8.77, 30.02], [1.44, 4.48, 30.25], [-0.52, 5.02, 29.74], [0.45, 2.56, 29.74], [-6.79, 10.1, 41.02], [-4.46, 9.04, 40.99], [-4.86, 11.12, 40.84], [-3.56, 6.69, 40.69], [-5.4, 5.61, 40.3], [-5.89, 7.67, 39.81], [-7.7, 9.49, 38.85], [-5.38, 10.05, 38.84], [-3.78, 8.35, 38.46], [-4.33, 6.0, 38.33], [-6.13, 7.9, 37.44], [-5.36, 11.34, 37.11], [-7.11, 10.18, 36.47], [-5.69, 5.98, 36.55], [-4.85, 9.42, 36.12], [-3.81, 7.03, 36.1], [-5.31, 11.48, 34.75], [-5.85, 7.5, 34.76], [-6.3, 9.57, 34.28], [-5.1, 5.17, 34.39], [-3.94, 6.95, 33.77], [-4.4, 9.07, 33.41], [-6.3, 10.95, 32.5], [-6.87, 8.58, 32.37], [-5.27, 6.88, 32.07], [-2.87, 7.45, 31.96], [-4.74, 9.43, 31.07], [-6.81, 9.89, 30.53], [-5.76, 11.73, 30.02], [-4.28, 7.48, 30.25], [-6.23, 7.98, 29.61], [-5.28, 5.53, 29.73], [-3.9, 4.2, 41.02], [-1.57, 3.14, 40.99], [-1.97, 5.21, 40.84], [-0.68, 0.79, 40.69], [3.27, 5.61, 40.3], [-3.0, 1.77, 39.81], [-4.81, 3.59, 38.85], [-2.49, 4.15, 38.84], [-0.89, 2.45, 38.46], [4.34, 6.0, 38.33], [-3.24, 1.99, 37.44], [-2.47, 5.44, 37.11], [-4.22, 4.28, 36.47], [2.98, 5.98, 36.55], [-1.96, 3.52, 36.12], [-0.92, 1.13, 36.1], [-2.4, 5.58, 34.77], [-2.96, 1.59, 34.76], [-3.41, 3.67, 34.34], [3.59, 5.18, 34.39], [-1.07, 1.04, 33.73], [-1.54, 3.17, 33.4], [-3.39, 5.05, 32.56], [-3.97, 2.65, 32.47], [3.39, 6.88, 32.0], [-0.0, 1.57, 31.93], [-1.81, 3.47, 31.03], [-3.91, 3.98, 30.72], [-2.86, 5.81, 30.0], [-1.44, 1.53, 30.1], [-3.43, 2.09, 29.71], [3.28, 5.5, 29.67], [-9.68, 7.15, 41.02], [-7.35, 6.09, 40.99], [-7.75, 8.16, 40.84], [-6.45, 3.74, 40.69], [-2.51, 8.56, 40.3], [-8.78, 4.72, 39.81], [-10.59, 6.54, 38.85], [-8.26, 7.1, 38.84], [-6.67, 5.4, 38.46], [-1.44, 8.95, 38.33], [-9.02, 4.94, 37.44], [-8.25, 8.39, 37.11], [-10.0, 7.23, 36.47], [-2.8, 8.93, 36.55], [-7.74, 6.47, 36.12], [-6.7, 4.08, 36.1], [-8.18, 8.53, 34.77], [-8.73, 4.55, 34.76], [-9.19, 6.62, 34.32], [-2.19, 8.13, 34.4], [-6.84, 4.0, 33.73], [-7.32, 6.12, 33.38], [-9.17, 8.0, 32.54], [-9.75, 5.62, 32.41], [-2.38, 9.85, 32.01], [-5.77, 4.52, 31.92], [-7.56, 6.51, 31.0], [-9.69, 6.96, 30.64], [-8.61, 8.77, 30.05], [-7.15, 4.53, 30.12], [-9.18, 5.02, 29.82], [-2.41, 8.49, 29.76]], "relaxed_positions_A": [[-6.41, 5.23, 6.98], [-2.25, 8.18, 6.98], [-2.86, 5.94, 7.77], [-5.8, 8.89, 7.77], [-5.13, 6.62, 8.43], [-3.52, 9.57, 8.43], [-2.25, 6.59, 10.79], [-6.42, 3.64, 10.8], [-5.78, 5.9, 11.5], [-2.89, 8.85, 11.5], [-9.31, 5.2, 12.22], [-5.13, 8.15, 12.22], [-6.42, 5.2, 14.65], [-2.24, 8.15, 14.65], [-2.89, 5.9, 15.37], [-5.78, 8.85, 15.37], [-5.13, 6.6, 16.09], [-3.53, 9.55, 16.09], [-2.24, 6.6, 18.52], [-6.42, 3.65, 18.52], [-5.78, 5.9, 19.24], [-2.89, 8.85, 19.24], [-9.31, 5.2, 19.97], [-5.13, 8.15, 19.97], [-6.42, 5.2, 22.4], [-2.24, 8.15, 22.4], [-2.89, 5.9, 23.12], [-5.78, 8.85, 23.12], [-5.13, 6.59, 23.84], [-3.53, 9.54, 23.84], [-2.15, 6.64, 26.34], [-6.44, 3.63, 26.26], [-5.81, 5.87, 26.99], [-2.9, 8.82, 27.06], [-9.45, 5.15, 27.6], [-5.27, 8.16, 27.55], [-6.41, 11.13, 6.98], [-8.03, 8.18, 6.98], [-8.64, 5.94, 7.77], [-0.02, 2.99, 7.77], [0.64, 0.72, 8.43], [2.25, 3.67, 8.43], [-8.02, 6.59, 10.79], [-6.42, 9.54, 10.8], [0.0, 0.0, 11.5], [2.89, 2.95, 11.5], [2.24, 5.2, 12.22], [0.65, 2.25, 12.22], [-6.42, 11.1, 14.65], [-8.02, 8.15, 14.65], [-8.67, 5.9, 15.37], [0.0, 2.95, 15.37], [0.65, 0.7, 16.09], [2.24, 3.65, 16.09], [-8.02, 6.6, 18.52], [-6.42, 9.55, 18.52], [0.0, 0.0, 19.24], [2.89, 2.95, 19.24], [2.24, 5.2, 19.97], [0.65, 2.25, 19.97], [-6.42, 11.1, 22.4], [-8.02, 8.15, 22.4], [-8.67, 5.9, 23.12], [0.0, 2.95, 23.12], [0.65, 0.7, 23.82], [2.23, 3.65, 23.82], [-8.01, 6.53, 26.15], [-6.46, 9.56, 25.96], [5.73, 5.89, 26.75], [-8.64, 8.81, 26.77], [2.38, 5.17, 27.52], [0.68, 2.23, 27.43], [-0.63, 5.23, 6.98], [-2.25, 2.28, 6.98], [2.92, 5.94, 7.77], [-5.8, 2.99, 7.77], [0.64, 6.62, 8.43], [-3.52, 3.67, 8.43], [3.53, 6.59, 10.79], [-0.64, 3.64, 10.8], [0.0, 5.9, 11.5], [-2.89, 2.95, 11.5], [-3.53, 5.2, 12.22], [0.65, 8.15, 12.22], [-0.65, 5.2, 14.65], [-2.24, 2.25, 14.65], [2.89, 5.9, 15.37], [-5.78, 2.95, 15.37], [0.65, 6.6, 16.09], [-3.53, 3.65, 16.09], [3.53, 6.6, 18.52], [-0.65, 3.65, 18.52], [0.0, 5.9, 19.24], [-2.89, 2.95, 19.24], [-3.53, 5.2, 19.97], [0.65, 8.15, 19.97], [-0.65, 5.2, 22.4], [-2.24, 2.25, 22.4], [2.89, 5.9, 23.12], [-5.78, 2.95, 23.12], [0.64, 6.6, 23.84], [-3.54, 3.65, 23.84], [3.52, 6.7, 26.02], [-0.72, 3.74, 26.15], [0.03, 5.83, 27.15], [-2.86, 2.93, 27.07], [-3.54, 5.18, 27.79], [0.78, 8.01, 27.98], [-1.02, 7.16, 41.06], [1.31, 6.1, 41.03], [0.92, 8.17, 40.88], [2.21, 3.74, 40.73], [0.38, 2.66, 40.34], [-0.12, 4.73, 39.85], [-1.92, 6.55, 38.89], [0.4, 7.11, 38.88], [1.99, 5.41, 38.5], [1.45, 3.05, 38.37], [-0.36, 4.95, 37.48], [0.42, 8.4, 37.15], [-1.34, 7.23, 36.51], [0.09, 3.04, 36.59], [0.93, 6.47, 36.16], [1.96, 4.08, 36.14], [0.47, 8.54, 34.78], [-0.06, 4.54, 34.78], [-0.51, 6.62, 34.31], [0.68, 2.22, 34.41], [1.85, 4.0, 33.78], [1.38, 6.12, 33.42], [-0.51, 8.01, 32.52], [-1.07, 5.61, 32.41], [0.5, 3.9, 32.09], [2.9, 4.53, 31.95], [1.06, 6.44, 31.06], [-1.03, 6.93, 30.6], [0.07, 8.78, 30.03], [1.45, 4.45, 30.23], [-0.53, 4.98, 29.79], [0.47, 2.52, 29.7], [-6.79, 10.11, 41.06], [-4.47, 9.05, 41.03], [-4.86, 11.12, 40.88], [-3.57, 6.69, 40.73], [-5.4, 5.61, 40.34], [-5.89, 7.68, 39.85], [-7.7, 9.5, 38.89], [-5.38, 10.06, 38.88], [-3.78, 8.36, 38.5], [-4.33, 6.0, 38.37], [-6.13, 7.9, 37.48], [-5.36, 11.35, 37.15], [-7.12, 10.18, 36.51], [-5.69, 5.99, 36.59], [-4.85, 9.42, 36.16], [-3.81, 7.03, 36.14], [-5.3, 11.48, 34.78], [-5.85, 7.5, 34.78], [-6.29, 9.57, 34.3], [-5.1, 5.17, 34.42], [-3.93, 6.95, 33.79], [-4.4, 9.07, 33.41], [-6.3, 10.95, 32.52], [-6.86, 8.58, 32.37], [-5.27, 6.87, 32.1], [-2.86, 7.45, 31.97], [-4.73, 9.43, 31.07], [-6.79, 9.89, 30.54], [-5.72, 11.71, 30.06], [-4.27, 7.46, 30.27], [-6.23, 7.96, 29.64], [-5.26, 5.49, 29.72], [-3.91, 4.21, 41.06], [-1.58, 3.15, 41.03], [-1.97, 5.22, 40.88], [-0.68, 0.79, 40.73], [3.27, 5.61, 40.34], [-3.0, 1.78, 39.85], [-4.81, 3.6, 38.89], [-2.49, 4.16, 38.88], [-0.9, 2.46, 38.5], [4.33, 6.0, 38.37], [-3.25, 2.0, 37.48], [-2.47, 5.45, 37.15], [-4.23, 4.28, 36.51], [2.97, 5.99, 36.59], [-1.96, 3.52, 36.16], [-0.92, 1.13, 36.14], [-2.4, 5.59, 34.8], [-2.95, 1.59, 34.79], [-3.41, 3.67, 34.36], [3.59, 5.17, 34.42], [-1.07, 1.05, 33.74], [-1.54, 3.18, 33.41], [-3.38, 5.05, 32.57], [-3.97, 2.64, 32.48], [3.4, 6.87, 32.0], [0.0, 1.58, 31.92], [-1.81, 3.44, 31.03], [-3.9, 3.98, 30.72], [-2.84, 5.81, 29.98], [-1.41, 1.5, 30.08], [-3.42, 2.05, 29.75], [3.3, 5.47, 29.66], [-9.68, 7.16, 41.06], [-7.35, 6.1, 41.03], [-7.75, 8.17, 40.88], [-6.46, 3.74, 40.73], [-2.51, 8.56, 40.34], [-8.78, 4.73, 39.85], [-10.59, 6.55, 38.89], [-8.27, 7.11, 38.88], [-6.67, 5.41, 38.5], [-1.44, 8.95, 38.37], [-9.02, 4.95, 37.48], [-8.25, 8.4, 37.15], [-10.0, 7.23, 36.51], [-2.8, 8.94, 36.59], [-7.74, 6.47, 36.16], [-6.7, 4.08, 36.14], [-8.17, 8.53, 34.79], [-8.73, 4.55, 34.79], [-9.19, 6.62, 34.34], [-2.18, 8.13, 34.42], [-6.84, 4.01, 33.75], [-7.32, 6.13, 33.38], [-9.17, 8.0, 32.56], [-9.74, 5.61, 32.42], [-2.37, 9.83, 32.01], [-5.77, 4.53, 31.93], [-7.56, 6.5, 31.01], [-9.67, 6.96, 30.64], [-8.59, 8.76, 30.08], [-7.14, 4.52, 30.13], [-9.17, 5.02, 29.81], [-2.42, 8.47, 29.77]], "largest_force_eV_per_A": 0.018}, "notes_on_the_results": {"warnings": ["The Fermi level has reached r²SCAN's own valence band, whose carriers hold it back, so the barriers are less sure. The edges are read just behind the relaxed atoms.", "The comparison with measurements had no search of the whole zone, and took every spin–orbit shift from r²SCAN, so it doesn't test how the edges of PdSe₂ are found here."]}, "run_times": ["structure search with the learned potential PET-MAD and D3 (236 atoms): 423 s on 16 vCPUs (AMD EPYC).", "r²SCAN+rVV10 potentials and edges of a bulk crystal in our DFT code (12 atoms): 7 s on 16 vCPUs (AMD EPYC).", "HSE06 band edges of a bulk crystal in our DFT code (12 atoms): 19 s on 16 vCPUs (AMD EPYC).", "r²SCAN+rVV10 relaxation of a slab in our DFT code, 3 runs (108 to 236 atoms): 173 to 1,128 s each on 16 vCPUs (AMD EPYC, Intel Xeon).", "r²SCAN+rVV10 single point of a slab in our DFT code (236 atoms): 457 s on 60 vCPUs (AMD EPYC).", "r²SCAN+rVV10 single point of a slab in our DFT code, 2 runs (108 to 128 atoms): 166 to 246 s each on 16 vCPUs (AMD EPYC).", "HSE06 band edges of PdSe₂, at listed points and over the zone, in our DFT code (12 atoms): 21 s on 16 vCPUs (AMD EPYC).", "HSE06 band edges of PdSe₂ over the zone, without and with spin–orbit coupling, each started from r²SCAN, in our DFT code (12 atoms): 339 s on 16 vCPUs (Intel Xeon)."]}